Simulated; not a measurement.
{"material": "I4₁/amd Sn(101) on F-43m BP(110)", "family": "metals on semiconductors and insulators", "design": {"substrate": "BP", "film": "Sn", "fit": 1}, "method": "One abrupt interface between two stoichiometric slabs in vacuum, at 0 K, with the film strained to the substrate. Indices are on the axes of each space group's standard setting. Each crystal was relaxed beforehand in r²SCAN+rVV10 in VASP. The learned potential PET-MAD ranked its faces and endings, and with D3 chose the arrangement, and but for magnetic metals and some other magnets set the film's thinning and inner displacements and each slab's far face, which DFT holds as they are. r²SCAN+rVV10 in our DFT code (PAW, 480 eV, dipole correction) relaxed up to 6 Å on each side of the interface, and the same atoms of each slab alone, for up to three pairs of endings. The values are those of the pair with the highest work of separation less the cost of its two cuts, which is the potential's less what the bare slabs gain in DFT. Band edges are those of the unstrained bulk crystals in HSE06, plus any spin–orbit shift from r²SCAN in VASP, lined up by the atoms' potentials in each slab's middle, and followed to the interface along any field there.", "check_against_measurements": {"summary": "The barriers were compared with published measurements on 249 pairs, whatever face was measured and with a pair's two barriers related by its measured gap, and were 0.45 eV off for electrons and 0.53 for holes (root mean square), with the largest misses on wide gaps. Their differences between two substrates under one metal beat predicting none, though for electrons only narrowly without the gaps of over 5 eV, but those between two metals on one substrate didn't: they were 0.44 eV off against 0.38, though 70% of those measured at 0.2 eV or more had the right sign. The works were compared with those of 62 pairs, mostly from liquid drops on ceramics or glass and then raised by 28% (the median by which the solid metals' calculated surface energies exceed their liquids' measured surface tensions), and were 0.76 J/m² too high on average, most of all on nitrides, SiC and diamond, and their differences were worse than predicting none (1.04 against 0.54 J/m²). The dipole is unchecked. Where two metals' barriers were calculated to differ by 0.65 eV or more, the measured difference was typically a third of that, so a ranking of metals is the calculation's, and may not hold in real contacts. The 25 electron barriers that were calculated at 0.6 eV or less, with 1.5 eV or more for holes, were 0.5 eV too low on average. About a fifth of the library was added after this comparison: most of its magnets, ordered alloys and semimetals, every crystal of over 24 atoms, and those with Pr, Nd or a noble gas. Eleven electron barriers with those metals, seven of them Cr's, were then 0.77 eV off, or 0.43 without Cr on BN, which was 2.2 eV too low. Three more were stopped unfinished.", "properties": {"electron barrier": {"bar": "missed, with an error in a change of substrate of 0.63 eV, against a bar of 0.40 and 1.31 for predicting no change", "least_change_taken_as_resolved": "0.65 eV"}, "hole barrier": {"bar": "missed, with an error in a change of substrate of 0.80 eV, against a bar of 0.40 and 1.71 for predicting no change", "least_change_taken_as_resolved": "0.8 eV"}}, "failed": {"a barrier's change between two metals on one substrate": "an error of 0.44 eV, against a bar of 0.40 and 0.38 for predicting no change", "work of separation": "an error in a change of 1.04 J/m², against a bar of 0.45 and 0.54 for predicting no change"}}, "known_limit": "Against measurements of liquid metals on crystals with a gap, this method's works of separation did worse than predicting no change. They are those of ideal, clean faces, and can be many times the measured ones, above all on diamond, SiC and nitrides. Our DFT code often warns that a k-mesh, which is shifted off Γ, lacks the crystal's symmetry. For 107 bulk crystals with that warning, the HSE06 gaps were within 0.1 eV of VASP's. Its effect on the slabs is untested.", "warnings": ["Nothing tests how far the two crystals would react in time, or whether this interface could be grown. Other faces, endings or oxygen contents can give very different values."], "caution": "Some of these results are doubtful; see the notes after them.", "substrate": {"formula": "BP", "space_group": "F-43m", "lattice_lengths_A": [4.527, 4.527, 4.527], "face": "(110)", "cells_in_the_ending": 1, "outer_planes_before_relaxing": "BP, BP at 1.6 Å", "on_the_relaxed_bare_face": "each element's outermost atom lies at a depth of 0.0 Å for P and 0.5 Å for B", "hse06_gap_eV": 1.95, "r2scan_rvv10_gap_without_spin_orbit_coupling_eV": 1.38, "spin_orbit_coupling_included": false, "bare_ionisation_energy_eV": 6.09, "bare_electron_affinity_eV": 4.14}, "film": {"formula": "Sn", "space_group": "I4_1/amd", "lattice_lengths_A": [5.836, 5.836, 3.185], "face": "(101)", "cells_in_the_ending": 1, "outer_planes_before_relaxing": "Sn, Sn at 0.7 Å, Sn at 2.8 Å", "note": "The lattice lengths are the unstrained crystal's, and the bare levels the strained film's.", "bare_work_function_eV": 4.06}, "fit": "3 cells of Sn(101) on 4 of BP(110), with [10-1] along [1-10], in 58.0 Å² and 142 atoms; the film is strained by +3.4% and −3.7% in the plane and +0.8% along its normal", "values": {"electron_barrier_eV": 1.43, "hole_barrier_eV": 0.52, "work_of_separation_J_per_m2": 1.42, "shortest_distance_across_A": 2.35, "interface_dipole_eV": -1.51}, "standard_errors": {}, "definitions": {"electron_barrier_eV": "The substrate's conduction edge less the Fermi level.", "hole_barrier_eV": "The Fermi level less the substrate's valence edge.", "work_of_separation_J_per_m2": "The energy to part the interface into two relaxed slabs, with the film still strained.", "shortest_distance_across_A": "The shortest distance between an atom of the substrate and one of the film.", "interface_dipole_eV": "How far joining raises the film's levels against the substrate's, from where a common vacuum level puts them."}, "search": ["the learned potential PET-MAD, with D3's dispersion, relaxed 32 placings, and has a work of separation of 1.40 J/m² for this one", "BP ends, before relaxing and in one cell of its face, in BP, BP at 1.6 Å", "Sn ends, before relaxing and in one cell of its face, in Sn, Sn at 0.7 Å, Sn at 2.8 Å"], "other_endings": [], "bonding": "shortest distance across 2.35 Å (Sn–B, the film's atom first); contacts within 1.17 times their covalent radii and 0.7 Å of both atoms' shortest: Sn–B 6.9 per nm² at 2.35–2.46 Å, Sn–P 6.9 per nm² at 2.58–2.75 Å", "structure": {"cell_A": [[-6.402, 0.0, 0.0], [-3.201, -9.054, 0.0], [0.0, 0.0, 48.0]], "symbols": "B P B P B P B P B P B P B P B P B P B P B P B P B P B P B P B P B P B P B P B P B P B P B P B P B P B P B P B P B P B P B P B P B P B P B P B P B P B P B P B P B P B P B P B P B P B P B P B P B P B P B P B P B P B P B P B P Sn Sn Sn Sn Sn Sn Sn Sn Sn Sn Sn Sn Sn Sn Sn Sn Sn Sn Sn Sn Sn Sn Sn Sn Sn Sn Sn Sn Sn Sn", "substrate_atoms": 112, "positions_from_the_learned_potential_A": [[-4.8, -2.5, 7.16], [-6.4, -3.44, 6.69], [-6.4, -4.52, 8.41], [-4.8, -1.1, 8.43], [-4.8, -2.26, 10.04], [-6.4, -3.4, 10.03], [-6.4, -4.53, 11.63], [-4.8, -1.13, 11.63], [-4.8, -2.26, 13.23], [-6.4, -3.4, 13.23], [-6.4, -4.53, 14.83], [-4.8, -1.13, 14.83], [-4.8, -2.26, 16.43], [-6.4, -3.4, 16.43], [-6.4, -4.53, 18.03], [-4.8, -1.13, 18.03], [-4.8, -2.26, 19.63], [-6.4, -3.4, 19.63], [-6.4, -4.53, 21.24], [-4.8, -1.13, 21.24], [-4.8, -2.26, 22.83], [-6.4, -3.4, 22.83], [-6.4, -4.56, 24.41], [-4.81, -1.11, 24.41], [-4.8, -2.28, 25.95], [-6.41, -3.38, 25.96], [-6.47, -4.45, 27.53], [-4.75, -1.24, 27.59], [-1.6, -2.5, 7.16], [-3.2, -3.44, 6.69], [-3.2, -4.52, 8.41], [-1.6, -1.1, 8.43], [-1.6, -2.26, 10.04], [-3.2, -3.4, 10.03], [-3.2, -4.53, 11.63], [-1.6, -1.13, 11.63], [-1.6, -2.26, 13.23], [-3.2, -3.4, 13.23], [-3.2, -4.53, 14.83], [-1.6, -1.13, 14.83], [-1.6, -2.26, 16.43], [-3.2, -3.4, 16.43], [-3.2, -4.53, 18.03], [-1.6, -1.13, 18.03], [-1.6, -2.26, 19.63], [-3.2, -3.4, 19.63], [-3.2, -4.53, 21.24], [-1.6, -1.13, 21.24], [-1.6, -2.26, 22.83], [-3.2, -3.4, 22.83], [-3.2, -4.55, 24.41], [-1.61, -1.11, 24.41], [-1.6, -2.28, 25.95], [-3.21, -3.38, 25.96], [-3.27, -4.45, 27.54], [-1.55, -1.23, 27.59], [-4.8, -7.02, 7.16], [-6.4, -7.97, 6.69], [-6.4, -9.05, 8.41], [-4.8, -5.63, 8.43], [-4.8, -6.79, 10.04], [-6.4, -7.93, 10.03], [-3.2, 0.0, 11.63], [-4.8, -5.66, 11.63], [-4.8, -6.79, 13.23], [-6.4, -7.92, 13.23], [-3.2, 0.0, 14.83], [-4.8, -5.66, 14.83], [-4.8, -6.79, 16.43], [-6.4, -7.92, 16.43], [-3.2, 0.0, 18.03], [-4.8, -5.66, 18.03], [-4.8, -6.79, 19.63], [-6.4, -7.92, 19.63], [-3.2, 0.0, 21.24], [-4.8, -5.66, 21.24], [-4.8, -6.8, 22.83], [-6.4, -7.92, 22.84], [-6.41, -9.03, 24.45], [-4.8, -5.69, 24.45], [-4.81, -6.8, 26.1], [-6.4, -7.93, 26.12], [-3.16, -0.14, 27.62], [-4.86, -5.53, 27.61], [-8.0, -7.02, 7.16], [-3.2, -7.97, 6.69], [-3.2, -9.05, 8.41], [-8.0, -5.63, 8.43], [-8.0, -6.79, 10.04], [-3.2, -7.93, 10.03], [0.0, 0.0, 11.63], [-8.0, -5.66, 11.63], [-8.0, -6.79, 13.23], [-3.2, -7.92, 13.23], [0.0, 0.0, 14.83], [-8.0, -5.66, 14.83], [-8.0, -6.79, 16.43], [-3.2, -7.92, 16.43], [0.0, 0.0, 18.03], [-8.0, -5.66, 18.03], [-8.0, -6.79, 19.63], [-3.2, -7.92, 19.63], [0.0, 0.0, 21.24], [-8.0, -5.66, 21.24], [-8.0, -6.8, 22.83], [-3.2, -7.92, 22.84], [-3.21, -9.03, 24.45], [-8.0, -5.69, 24.45], [-8.01, -6.8, 26.09], [-3.2, -7.94, 26.12], [-6.36, -0.14, 27.63], [-8.06, -5.53, 27.6], [-1.93, -2.86, 41.31], [-5.07, -2.86, 41.15], [-6.78, -2.87, 38.61], [-3.45, -2.87, 38.45], [-5.26, -2.87, 35.9], [-1.86, -2.86, 35.44], [-3.62, -2.86, 32.79], [-6.69, -2.89, 32.63], [-7.05, -3.03, 29.45], [-3.84, -3.03, 29.47], [-5.13, -5.88, 41.31], [-8.27, -5.88, 41.15], [-3.58, -5.89, 38.61], [-6.65, -5.89, 38.45], [-8.46, -5.88, 35.9], [-5.06, -5.88, 35.44], [-6.87, -5.89, 33.1], [-3.46, -5.86, 32.93], [-4.88, -6.0, 30.18], [-8.03, -6.0, 30.14], [-8.34, -8.9, 41.31], [-5.07, -8.9, 41.15], [-6.78, -8.91, 38.61], [-3.45, -8.9, 38.45], [-5.26, -8.9, 35.9], [-8.26, -8.9, 35.44], [-3.49, -8.95, 32.83], [-6.46, -8.94, 32.78], [-6.44, -8.55, 29.87], [-3.21, -8.52, 29.89]], "relaxed_positions_A": [[-4.8, -2.5, 7.16], [-6.4, -3.44, 6.69], [-6.4, -4.52, 8.41], [-4.8, -1.1, 8.43], [-4.8, -2.26, 10.04], [-6.4, -3.4, 10.03], [-6.4, -4.53, 11.63], [-4.8, -1.13, 11.63], [-4.8, -2.26, 13.23], [-6.4, -3.4, 13.23], [-6.4, -4.53, 14.83], [-4.8, -1.13, 14.83], [-4.8, -2.26, 16.43], [-6.4, -3.4, 16.43], [-6.4, -4.53, 18.03], [-4.8, -1.13, 18.03], [-4.8, -2.26, 19.63], [-6.4, -3.4, 19.63], [-6.4, -4.53, 21.24], [-4.8, -1.13, 21.24], [-4.8, -2.26, 22.83], [-6.4, -3.4, 22.83], [-6.39, -4.55, 24.42], [-4.8, -1.11, 24.42], [-4.79, -2.28, 25.96], [-6.4, -3.38, 25.97], [-6.47, -4.44, 27.57], [-4.72, -1.24, 27.59], [-1.6, -2.5, 7.16], [-3.2, -3.44, 6.69], [-3.2, -4.52, 8.41], [-1.6, -1.1, 8.43], [-1.6, -2.26, 10.04], [-3.2, -3.4, 10.03], [-3.2, -4.53, 11.63], [-1.6, -1.13, 11.63], [-1.6, -2.26, 13.23], [-3.2, -3.4, 13.23], [-3.2, -4.53, 14.83], [-1.6, -1.13, 14.83], [-1.6, -2.26, 16.43], [-3.2, -3.4, 16.43], [-3.2, -4.53, 18.03], [-1.6, -1.13, 18.03], [-1.6, -2.26, 19.63], [-3.2, -3.4, 19.63], [-3.2, -4.53, 21.24], [-1.6, -1.13, 21.24], [-1.6, -2.26, 22.83], [-3.2, -3.4, 22.83], [-3.19, -4.55, 24.42], [-1.6, -1.11, 24.42], [-1.59, -2.28, 25.96], [-3.2, -3.38, 25.97], [-3.27, -4.44, 27.57], [-1.52, -1.23, 27.6], [-4.8, -7.02, 7.16], [-6.4, -7.97, 6.69], [-6.4, -9.05, 8.41], [-4.8, -5.63, 8.43], [-4.8, -6.79, 10.04], [-6.4, -7.93, 10.03], [-3.2, 0.0, 11.63], [-4.8, -5.66, 11.63], [-4.8, -6.79, 13.23], [-6.4, -7.92, 13.23], [-3.2, 0.0, 14.83], [-4.8, -5.66, 14.83], [-4.8, -6.79, 16.43], [-6.4, -7.92, 16.43], [-3.2, 0.0, 18.03], [-4.8, -5.66, 18.03], [-4.8, -6.79, 19.63], [-6.4, -7.92, 19.63], [-3.2, 0.0, 21.24], [-4.8, -5.66, 21.24], [-4.8, -6.79, 22.84], [-6.4, -7.92, 22.84], [-6.4, -9.03, 24.46], [-4.79, -5.68, 24.45], [-4.8, -6.8, 26.1], [-6.39, -7.93, 26.12], [-3.13, -0.14, 27.63], [-4.85, -5.53, 27.61], [-8.0, -7.02, 7.16], [-3.2, -7.97, 6.69], [-3.2, -9.05, 8.41], [-8.0, -5.63, 8.43], [-8.0, -6.79, 10.04], [-3.2, -7.93, 10.03], [0.0, 0.0, 11.63], [-8.0, -5.66, 11.63], [-8.0, -6.79, 13.23], [-3.2, -7.92, 13.23], [0.0, 0.0, 14.83], [-8.0, -5.66, 14.83], [-8.0, -6.79, 16.43], [-3.2, -7.92, 16.43], [0.0, 0.0, 18.03], [-8.0, -5.66, 18.03], [-8.0, -6.79, 19.63], [-3.2, -7.92, 19.63], [0.0, 0.0, 21.24], [-8.0, -5.66, 21.24], [-8.0, -6.79, 22.84], [-3.2, -7.92, 22.85], [-3.2, -9.03, 24.46], [-7.99, -5.68, 24.45], [-8.01, -6.8, 26.1], [-3.19, -7.93, 26.13], [-6.33, -0.14, 27.64], [-8.06, -5.53, 27.61], [-2.02, -2.85, 41.38], [-5.16, -2.85, 41.22], [-6.87, -2.86, 38.69], [-3.53, -2.86, 38.52], [-5.34, -2.86, 35.97], [-1.94, -2.86, 35.51], [-3.7, -2.84, 32.92], [-6.8, -2.91, 32.71], [-7.03, -3.02, 29.48], [-3.83, -3.0, 29.48], [-5.22, -5.87, 41.38], [-8.36, -5.87, 41.22], [-3.67, -5.88, 38.69], [-6.73, -5.88, 38.52], [-8.54, -5.87, 35.97], [-5.14, -5.87, 35.51], [-7.02, -5.91, 33.18], [-3.63, -5.87, 32.98], [-4.83, -6.02, 30.16], [-7.99, -6.02, 30.14], [-8.42, -8.89, 41.38], [-5.16, -8.89, 41.22], [-6.87, -8.9, 38.69], [-3.53, -8.9, 38.52], [-5.34, -8.89, 35.97], [-8.34, -8.89, 35.51], [-3.47, -8.96, 32.89], [-6.48, -8.93, 32.88], [-6.4, -8.6, 29.91], [-3.18, -8.58, 29.92]], "largest_force_eV_per_A": 0.035}, "notes_on_the_results": {"warnings": ["The joined cell has rearranged, moving an atom of Sn in Sn by 2.5 Å, and another search could end elsewhere.", "In the joined cell, through much of the slab of Sn, some distances between neighbours have changed by about 0.4 Å beyond any strain, so it may no longer have the structure that is named."]}, "run_times": ["structure search with the learned potential PET-MAD and D3 (142 atoms): 416 s on 16 vCPUs (AMD EPYC).", "r²SCAN+rVV10 potentials and edges of a bulk crystal in our DFT code (2 atoms): 6 s on 16 vCPUs (Intel Xeon).", "HSE06 band edges of a bulk crystal in our DFT code (2 atoms): 7 s on 16 vCPUs (Intel Xeon).", "r²SCAN+rVV10 relaxation of a slab in our DFT code, 3 runs (30 to 142 atoms): 36 to 246 s each on 16 vCPUs (AMD EPYC).", "r²SCAN+rVV10 single point of a slab in our DFT code, 3 runs (30 to 142 atoms): 58 to 297 s each on 16 vCPUs (Intel Xeon)."]}